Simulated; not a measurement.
{"formula": "Ra3SrSe4", "space_group": "Cmmm", "property": "effective masses", "method": {"name": "r²SCAN+rVV10 without spin–orbit coupling or phonons, as the bare bands' conductivity masses, averaged over each edge's carriers at 300 K", "program": "The DFT code and BoltzTraP2 26.3.1", "known_error": "In our tests against HSE06 with spin–orbit coupling, r²SCAN's mean masses were 8% off for the electrons of 12 semiconductors and 13% off for the holes of nine, which were mostly too light."}, "notes": ["A carrier's mass is the harmonic mean over directions.", "The distance to the next band is the least at one k-point, among the states within 0.1 eV of the edge.", "Spin–orbit coupling on its heavy atoms can change the masses markedly.", "Coordinates of k are in the reciprocal axes of the conventional cell.", "The remaining notes are on the crystal's structure and ground state.", "Nearly all the compounds of Ra from which the hull is built are copies of like elements' compounds, so a missing competing phase is likelier than usual.", "The gap in r²SCAN+rVV10 is typically 20 to 30% too narrow, by our tests.", "With spin–orbit coupling a gap in r²SCAN+rVV10 is usually too narrow, so it needn't be nearer the real one than the gap without."], "caution": "Some of these results are doubtful; see the notes after them.", "structure": {"cell": {"a": 9.447, "b": 13.344, "c": 4.716}, "sites": [["Ra", "2a", 0, 0, 0], ["Ra", "4f", 0.25, 0.25, 0.5], ["Sr", "2b", 0.5, 0, 0], ["Se", "4h", 0.2634, 0, 0.5], ["Se", "4i", 0, 0.2574, 0]], "relaxed_in": "r²SCAN+rVV10", "starting_structure": "a guess, made by putting other elements into another crystal's structure, with its cell estimated from like compounds, by learned potentials and a fit to DFT's volumes"}, "values": {"electron_mass_mₑ": 0.46, "electron_masses_by_direction_mₑ": {"along b": 0.4, "along a": 0.49, "along c": 0.49}, "electron_density_of_states_mass_mₑ": 0.66, "effective_density_of_conduction_states_at_300_K_per_cm3": 1.3e+19, "conduction_bottom_at": "zone-boundary point k = (0, 1, 0.5)", "distance_to_the_next_conduction_band_eV": 0.05, "hole_mass_mₑ": 0.89, "hole_masses_by_direction_mₑ": {"along b": 0.8, "along a": 0.92, "along c": 0.98}, "hole_density_of_states_mass_mₑ": 3.1, "effective_density_of_valence_states_at_300_K_per_cm3": 1.3e+20, "valence_top_at": "Γ", "distance_to_the_next_valence_band_eV": 0.0}, "ground_state": {"method": "r²SCAN+rVV10", "program": "dft", "energy_above_hull_meV_per_atom": 28, "magnetic_order": "none"}, "notes_on_the_results": {"notes": ["Three bands meet at the valence top, to within 5 meV.", "With spin–orbit coupling the valence top is at the zone-boundary point k = (0, 1, 0.5), so the holes' masses may differ from these."]}, "run_times": {"this_property": ["r²SCAN+rVV10 single point with band energies (8 atoms, 32 k-points, bands at 42 k-points): 35 s on 4 vCPUs (Intel Xeon).", "r²SCAN+rVV10 single point with band energies, 5 runs (8 atoms, 32 k-points): from 14 s (bands at 240 k-points) to 54 s (bands at 320 k-points) on 16 vCPUs, summing to 2.9 min.", "BoltzTraP2, band interpolation and Boltzmann transport (8 atoms, 7 bands, 765 irreducible k-points): 18 s on 4 vCPUs (AMD EPYC).", "Together these used 50 vCPU-minutes."]}}